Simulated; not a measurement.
{"formula": "Ta10Nb", "space_group": "C2/m", "property": "Bader charges", "method": {"name": "r²SCAN, with Bader's analysis of the density", "program": "our DFT code", "known_error": "In our tests on over 100 crystals, our DFT code's and VASP's mean charges of an element differed by 0.01 e in the median, and by about 0.3 e at most, in perchlorates, where our DFT code's match a calculation with all the electrons."}, "notes": ["A Bader charge is not an oxidation state: in a salt it's usually smaller, and in an alloy it also counts how the atoms share the space.", "Our own script averages the atoms' charges, and gives any maximum of the density on a bond between two like atoms of a non-metal or metalloid to those atoms.", "Electrons between the atoms, as in an electride, count as an atom's unless the density has a maximum there.", "The values leave out spin–orbit coupling."], "values": {"mean_charges_e": {"Ta": -0.01, "Nb": 0.12}, "mean_basin_volumes_Å3": {"Ta": 18.2, "Nb": 17.0}}, "structure": {"cell": {"a": 16.858, "b": 3.302, "c": 7.391, "beta": 105.22}, "sites": [["Ta", "4i", 0.0911, 0, 0.4581], ["Ta", "4i", 0.1824, 0, 0.9083], ["Ta", "4i", 0.2719, 0, 0.3632], ["Ta", "4i", 0.3643, 0, 0.8185], ["Ta", "4i", 0.455, 0, 0.2708], ["Nb", "2a", 0, 0, 0]], "relaxed_in": "r²SCAN", "starting_structure": "a guess, made by putting other elements into another crystal's structure, and relaxing or resizing it with learned potentials"}, "ground_state": {"method": "r²SCAN", "program": "our DFT code", "energy_above_hull_meV_per_atom": 9, "magnetic_order": "none"}, "run_times": {"this_property": ["Our DFT code, r²SCAN single point with Bader charges (11 atoms, 450 k-points): 15 s on 16 vCPUs (AMD EPYC)."]}}